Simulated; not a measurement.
{"formula": "CaAl2B28", "space_group": "P1", "property": "band gap", "method": {"name": "HSE06, without phonons or spin–orbit coupling, but for the values that name the coupling", "program": "dft", "known_error": "In our tests on 150 semiconductors to which it gave 1 to 4 eV, HSE06 missed the measured gap by 0.3 eV on average, and was up to about 1 eV too narrow in ionic ones."}, "notes": ["Whether the gap is direct is left open, since the calculated cell is nearly 2 copies of a smaller one, whose bands it folds together."], "values": {"band_gap_eV": 1.39, "gap_type": null, "least_direct_gap_eV": null, "band_gap_with_spin_orbit_eV": 1.39}, "structure": {"cell": {"a": 7.219, "b": 7.221, "c": 10.951, "alpha": 103.19, "beta": 101, "gamma": 111.19}, "sites": [["Ca", "1a", -0.001, 0.001, 0.0027], ["Ca", "1a", 0.2029, 0.4708, 0.2692], ["Al", "1a", 0.5594, 0.1821, 0.6188], ["Al", "1a", 0.5858, 0.4742, 0.8871], ["Al", "1a", 0.6202, 0.7693, 0.153], ["Al", "1a", 0.9386, 0.5248, 0.5815], ["B", "1a", 0.1976, 0.6002, 0.7769], ["B", "1a", 0.1992, 0.2538, 0.4367], ["B", "1a", 0.1993, 0.0945, 0.2757], ["B", "1a", 0.2009, 0.7591, 0.9365], ["B", "1a", 0.2181, 0.1121, 0.5499], ["B", "1a", 0.218, 0.3615, 0.7995], ["B", "1a", 0.2229, 0.615, 0.0527], ["B", "1a", 0.2283, 0.8652, 0.3008], ["B", "1a", 0.2301, 0.3697, 0.9679], ["B", "1a", 0.2387, 0.8718, 0.4673], ["B", "1a", 0.3502, 0.61, 0.9299], ["B", "1a", 0.3564, 0.1122, 0.4258], ["B", "1a", 0.3665, 0.2794, 0.7102], ["B", "1a", 0.3683, 0.6792, 0.6808], ["B", "1a", 0.3722, 0.5211, 0.5263], ["B", "1a", 0.3755, 0.0217, 0.0265], ["B", "1a", 0.3771, 0.1821, 0.1865], ["B", "1a", 0.3782, 0.7884, 0.2145], ["B", "1a", 0.3997, 0.2849, 0.0525], ["B", "1a", 0.4057, 0.7887, 0.551], ["B", "1a", 0.5111, 0.5193, 0.6792], ["B", "1a", 0.5129, 0.0218, 0.1824], ["B", "1a", 0.5584, 0.19, 0.9691], ["B", "1a", 0.5612, 0.9415, 0.7215], ["B", "1a", 0.5627, 0.4445, 0.2221], ["B", "1a", 0.567, 0.6973, 0.4708], ["B", "1a", 0.5668, 0.1792, 0.8095], ["B", "1a", 0.5755, 0.6892, 0.314], ["B", "1a", 0.6158, 0.7812, 0.9607], ["B", "1a", 0.6266, 0.7729, 0.8007], ["B", "1a", 0.6286, 0.0248, 0.0509], ["B", "1a", 0.6279, 0.5267, 0.5514], ["B", "1a", 0.6322, 0.2879, 0.4614], ["B", "1a", 0.6335, 0.2752, 0.3023], ["B", "1a", 0.6774, 0.4439, 0.0928], ["B", "1a", 0.6875, 0.9495, 0.5919], ["B", "1a", 0.7915, 0.1799, 0.2203], ["B", "1a", 0.792, 0.6859, 0.7218], ["B", "1a", 0.8205, 0.6796, 0.0622], ["B", "1a", 0.8182, 0.4449, 0.2459], ["B", "1a", 0.8169, 0.2842, 0.0856], ["B", "1a", 0.8251, 0.1905, 0.5585], ["B", "1a", 0.8205, 0.9488, 0.7466], ["B", "1a", 0.8231, 0.7889, 0.5892], ["B", "1a", 0.8378, 0.3582, 0.8423], ["B", "1a", 0.8415, 0.8555, 0.3467], ["B", "1a", 0.9623, 0.6011, 0.8063], ["B", "1a", 0.9606, 0.0951, 0.305], ["B", "1a", 0.9711, 0.1025, 0.4724], ["B", "1a", 0.9724, 0.6033, 0.9723], ["B", "1a", 0.9722, 0.3529, 0.7235], ["B", "1a", 0.9762, 0.853, 0.2239], ["B", "1a", 0.9922, 0.2121, 0.8363], ["B", "1a", 0.9927, 0.3721, 0.9951], ["B", "1a", 0.9968, 0.7099, 0.3366], ["B", "1a", 1.0004, 0.864, 0.4958]], "relaxed_in": "r²SCAN", "starting_structure": "a guess, made by putting other elements into another crystal's structure, and relaxing or resizing it with learned potentials"}, "ground_state": {"method": "r²SCAN", "program": "dft", "energy_above_hull_meV_per_atom": 0, "band_gap_eV": 0.97, "magnetic_order": "none"}, "notes_on_the_results": {"notes": ["Spin–orbit coupling doesn't change the gap in r²SCAN on this structure, and so is taken not to change HSE06's."]}, "run_times": {"this_property": ["HSE06 single point with band energies (62 atoms, 36 k-points, bands at 6 k-points): 74 s on 32 vCPUs (AMD EPYC).", "r²SCAN+SOC single point with band energies (62 atoms, 24 k-points, with a search for the band edges over many further k-points): 3.3 min on 16 vCPUs (AMD EPYC).", "Together these used 92 vCPU-minutes.", "Of these, the runs added for a study of the band edges with spin–orbit coupling (methods run: r²SCAN+SOC) used 53 vCPU-minutes.", "A calculation may also rest on runs that weren't added for it."]}}